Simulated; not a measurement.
{"step": "CH2CO* → CH2* + CO*", "face": "Ru(10-15)", "method": "r²SCAN+rVV10 single points in two plane-wave PAW programs, our DFT code and VASP 6.6.1 (at 600 eV, mostly on its GW or hard potentials, with real-space projectors and from a rough start in RPBE), on a saddle and the minima on its two sides, as rev-vdW-DF2 made them from a learned potential's path. They share the slab of 80 atoms, the k-mesh and the smearing. Both values are without spin, so that they can be compared. rev-vdW-DF2 found no moment at the saddle, though r²SCAN may have a lower, magnetic state. The minima needn't be the lowest states of the reactants and products, and a star marks what is adsorbed. This tests the programs, and says nothing of the functional's own error.", "bonded": {"before": "C to 1 Ru; C to 2 Ru; O to 1 Ru", "top": "C to 1 Ru (×2)", "after": "C to 2 Ru (×2)"}, "top_above_the_minimum_before_it_eV": {"our DFT code": 0.248, "VASP": 0.248, "difference": "0.000 eV, 0.0% of their mean size"}, "top_above_the_minimum_after_it_eV": {"our DFT code": 1.122, "VASP": 1.122, "difference": "0.000 eV, 0.0% of their mean size"}, "run_times": ["r²SCAN+rVV10 single point on a slab in our DFT code, with a search for lower electronic states, 3 runs (85 atoms): 266 to 465 s each on 16 vCPUs (AMD EPYC, Intel Xeon)."]}